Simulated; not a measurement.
{"material": "P-4m2 CdZnTe₂(100) [zincblende (110)] on C2/m Zn₂V₂O₇(021)", "family": "junctions of semiconductors and insulators", "design": {"substrate": "Zn2V2O7", "film": "CdZnTe2", "fit": 1}, "method": "One abrupt interface between two stoichiometric slabs in vacuum, at 0 K, with the film strained to the substrate. Indices are on the axes of each space group's standard setting. Each crystal was relaxed beforehand in r²SCAN+rVV10 in VASP. The learned potential PET-MAD ranked its faces and endings, and with D3 chose the arrangement, and but for magnetic metals and some other magnets set the film's thinning and inner displacements and each slab's far face, which DFT holds as they are. r²SCAN+rVV10 in our DFT code (PAW, 480 eV, dipole correction) relaxed up to 6 Å on each side of the interface, and the same atoms of each slab alone, for up to three pairs of endings. The values are those of the pair with the highest work of separation less the cost of its two cuts, which is the potential's less what the bare slabs gain in DFT. Band edges are those of the unstrained bulk crystals in HSE06, plus any spin–orbit shift from r²SCAN in VASP, lined up by the atoms' potentials in each slab's middle, and followed to the interface along any field there.", "check_against_measurements": {"summary": "The valence offsets were compared with published measurements on 103 pairs, whatever face was measured, and the conduction offsets on 40, many of them derived from measured gaps. They were 0.91 and 0.93 eV off (root mean square). Half of the valence offsets were within 0.38 eV, but 19 missed by over 1 eV, and the worst by 3.9 eV. Sorted afterwards, those with a face that is said to be made neutral by a partly filled plane, or with a warning of a field, did no better than predicting no change, and those with a gap of over 6 eV were about 1.2 eV off. The work and the dipole are unchecked. About a fifth of the library was added after this comparison: most of its magnets, ordered alloys and semimetals, every crystal of over 24 atoms, and those with Pr, Nd or a noble gas.", "properties": {"valence offset": {"bar": "missed, with a mean error in a change of 0.92 eV, against a bar of 0.35 and 1.76 for predicting no change", "least_change_taken_as_resolved": "0.95 eV"}, "conduction offset": {"bar": "missed, with a mean error in a change of 0.70 eV, against a bar of 0.35 and 1.42 for predicting no change", "least_change_taken_as_resolved": "0.95 eV"}}}, "warnings": ["Under this face, CdZnTe₂'s ordered cell has planes with unlike shares of Cd and Zn, where a random alloy's are alike. So its bare levels and the values belong to this ordering and ending, and needn't be the alloy's.", "CdZnTe₂ is a small ordered cell, which stands for a crystal whose mixed atoms are usually disordered. Its gap and band edges may differ from a random one's by a few tenths of an eV.", "Nothing tests how far the two crystals would react in time, or whether this interface could be grown. Other faces, endings or oxygen contents can give very different values."], "substrate": {"formula": "Zn2V2O7", "space_group": "C2/m", "lattice_lengths_A": [6.448, 8.465, 4.968], "face": "(021)", "cells_in_the_ending": 1, "outer_planes_before_relaxing": "O, O at 1.3 Å, ZnVO at 1.7 Å, O₂ at 2.1 Å", "on_the_relaxed_bare_face": "each element's outermost atom lies at a depth of 0.0 Å for O, 1.5 Å for V and 1.8 Å for Zn", "hse06_gap_eV": 3.45, "r2scan_rvv10_gap_without_spin_orbit_coupling_eV": 2.27, "spin_orbit_coupling_included": true, "bare_ionisation_energy_eV": 8.82, "bare_electron_affinity_eV": 5.37}, "film": {"formula": "CdZnTe2", "space_group": "P-4m2", "lattice_lengths_A": [4.431, 4.431, 6.381], "face": "(100)", "cells_in_the_ending": 1, "outer_planes_before_relaxing": "ZnTe, CdTe at 2.2 Å", "on_the_relaxed_bare_face": "each element's outermost atom lies at a depth of 0.0 Å for Te, 0.8 Å for Zn and 2.3 Å for Cd", "note": "The lattice lengths are the unstrained crystal's, and the bare levels the strained film's.", "hse06_gap_eV": 1.53, "r2scan_rvv10_gap_without_spin_orbit_coupling_eV": 1.36, "spin_orbit_coupling_included": true, "bare_ionisation_energy_eV": 5.4, "bare_electron_affinity_eV": 3.87}, "fit": "3 cells of CdZnTe₂(100) on 2 of Zn₂V₂O₇(021), with [01-1] along [11-2], in 82.7 Å² and 192 atoms; the film is strained by +0.8% and −3.2% in the plane and +0.7% along its normal", "values": {"valence_offset_eV": 2.81, "conduction_offset_eV": 0.89, "work_of_separation_J_per_m2": 0.69, "shortest_distance_across_A": 1.98, "interface_dipole_eV": -0.61, "alignment": "staggered (type II), with the lower conduction edge in Zn₂V₂O₇ and the higher valence edge in CdZnTe₂"}, "standard_errors": {}, "definitions": {"valence_offset_eV": "The film's valence edge less the substrate's.", "conduction_offset_eV": "The film's conduction edge less the substrate's.", "work_of_separation_J_per_m2": "The energy to part the interface into two relaxed slabs, with the film still strained.", "shortest_distance_across_A": "The shortest distance between an atom of the substrate and one of the film.", "interface_dipole_eV": "How far joining raises the film's levels against the substrate's, from where a common vacuum level puts them."}, "search": ["the learned potential PET-MAD, with D3's dispersion, relaxed 32 placings of 2 pairs of endings, and has a work of separation of 0.71 J/m² for this one", "Zn₂V₂O₇ ends, before relaxing and in one cell of its face, in O, O at 1.3 Å, ZnVO at 1.7 Å, O₂ at 2.1 Å", "CdZnTe₂ ends, before relaxing and in one cell of its face, in ZnTe, CdTe at 2.2 Å", "CdZnTe₂'s indices are on its ordered cell's axes, and its (100) is the (110) face of its parent zincblende"], "other_endings": ["in the same DFT with CdZnTe₂ ending in CdTe, ZnTe at 2.2 Å, which ranks 0.05 J/m² behind: valence offset +2.77 eV, conduction offset +0.85 eV, dipole −0.73 eV and work of separation 0.64 J/m², with a bare ionisation energy of 5.31 eV for CdZnTe₂ and Cd–O nearest across (its joined cell's furthest atom, of O, moved 0.86 Å)"], "bonding": "shortest distance across 1.98 Å (Zn–O, the film's atom first); contacts within 1.17 times their covalent radii and 0.7 Å of both atoms' shortest: Zn–O 3.6 per nm² at 1.98–2.10 Å, Te–Zn 3.6 per nm² at 2.64–2.84 Å", "structure": {"cell_A": [[4.427, 6.414, 0.0], [-8.47, 6.414, 0.0], [0.0, 0.0, 53.76]], "symbols": "O O Zn V O O O V Zn O O O O Zn V O O O V Zn O O O O Zn V O O O V Zn O O O O Zn V O O O V Zn O O O O Zn V O O O V Zn O O O O Zn V O O O V Zn O O O O Zn V O O O V Zn O O O O Zn V O O O V Zn O O O O Zn V O O O V Zn O O O O Zn V O O O V Zn O O O O Zn V O O O V Zn O O O O Zn V O O O V Zn O O Cd Te Zn Te Cd Te Zn Te Cd Te Zn Te Cd Te Zn Te Cd Te Zn Te Cd Te Zn Te Cd Te Zn Te Cd Te Zn Te Cd Te Zn Te Cd Te Zn Te Cd Te Zn Te Cd Te Zn Te Cd Te Zn Te Cd Te Zn Te Cd Te Zn Te", "substrate_atoms": 132, "positions_from_the_learned_potential_A": [[3.03, 5.71, 6.54], [0.9, 4.73, 7.93], [1.15, 2.75, 8.35], [2.86, 5.23, 8.02], [-6.79, 7.35, 7.99], [-1.8, 5.16, 8.58], [-5.51, 9.8, 8.3], [-0.27, 5.83, 8.69], [-4.27, 8.54, 8.9], [-4.04, 6.63, 9.05], [-0.4, 2.64, 9.51], [0.05, 5.94, 10.39], [-4.5, 8.53, 10.96], [-4.51, 6.42, 11.07], [-0.27, 2.53, 11.25], [3.25, 4.93, 11.45], [1.44, 2.94, 11.43], [-2.33, 7.39, 11.82], [-5.39, 9.72, 11.9], [-1.15, 5.78, 11.96], [-0.96, 3.75, 12.29], [-5.63, 6.46, 12.75], [-5.25, 9.47, 13.57], [-1.35, 5.76, 14.04], [-3.22, 10.13, 14.35], [0.94, 6.2, 14.43], [-0.0, 2.15, 14.6], [-3.83, 6.57, 14.75], [0.82, 4.57, 14.9], [-0.13, 0.52, 15.07], [2.02, 3.01, 15.15], [-6.3, 7.38, 15.46], [-4.43, 10.08, 15.93], [-0.0, 0.26, 16.75], [1.87, 2.96, 17.22], [-6.45, 7.33, 17.53], [-4.3, 9.82, 17.61], [1.2, 5.77, 17.78], [-0.6, 3.77, 17.93], [-4.43, 8.19, 18.08], [1.08, 4.14, 18.25], [-3.22, 6.63, 18.33], [-5.09, 11.0, 18.64], [-7.65, 7.28, 19.11], [1.2, 3.89, 19.93], [-3.35, 6.6, 20.45], [3.14, 4.61, 20.67], [-7.45, 6.94, 20.76], [-4.45, 9.27, 21.03], [-5.78, 7.02, 21.25], [-1.19, 5.47, 21.24], [-4.18, 7.75, 21.57], [-0.09, 3.83, 21.4], [0.27, 1.78, 21.66], [1.81, 4.75, 22.18], [-4.12, 7.65, 23.32], [-0.6, 3.78, 23.45], [-0.07, 1.77, 23.63], [2.12, 4.34, 23.78], [-7.49, 6.63, 24.16], [-4.7, 10.99, 24.13], [1.76, 2.69, 24.0], [-0.87, 5.08, 24.52], [-5.65, 7.48, 24.59], [1.16, 5.37, 24.76], [-0.87, 4.52, 26.08], [-3.42, 5.71, 6.54], [-5.55, 4.73, 7.93], [-0.87, 9.17, 8.35], [-3.59, 5.23, 8.02], [-0.34, 7.35, 7.99], [-3.82, 11.57, 8.58], [-3.49, 3.38, 8.3], [-6.72, 5.83, 8.69], [-2.25, 2.13, 8.9], [2.41, 6.63, 9.05], [-2.42, 9.06, 9.51], [-6.4, 5.94, 10.39], [-2.48, 2.12, 10.96], [1.94, 6.42, 11.07], [-2.29, 8.94, 11.25], [-3.2, 4.93, 11.45], [-0.58, 9.36, 11.43], [-0.31, 0.97, 11.82], [-3.37, 3.3, 11.9], [-7.6, 5.78, 11.96], [-2.98, 10.16, 12.29], [0.82, 6.46, 12.75], [-3.22, 3.06, 13.57], [-3.38, 12.17, 14.04], [-1.2, 3.71, 14.35], [-5.5, 6.2, 14.43], [-2.02, 8.56, 14.6], [2.62, 6.57, 14.75], [-5.63, 4.57, 14.9], [-2.15, 6.93, 15.07], [-0.0, 9.42, 15.15], [0.15, 7.38, 15.46], [-2.4, 3.66, 15.93], [-2.02, 6.68, 16.75], [-0.15, 9.38, 17.22], [-0.0, 7.33, 17.53], [-2.28, 3.41, 17.61], [-5.25, 5.77, 17.78], [-2.62, 10.19, 17.93], [2.02, 8.19, 18.08], [-5.37, 4.14, 18.25], [3.22, 6.63, 18.33], [-3.07, 4.58, 18.64], [-1.2, 7.28, 19.11], [-0.82, 10.3, 19.93], [2.87, 6.66, 20.38], [-3.33, 4.53, 20.7], [-1.24, 7.08, 20.78], [-2.03, 3.0, 20.92], [0.43, 7.61, 21.25], [-3.36, 11.7, 21.19], [2.12, 7.81, 21.41], [-1.92, 10.32, 21.64], [-2.11, 8.29, 21.79], [-4.44, 4.37, 22.38], [2.48, 7.63, 23.13], [-2.27, 10.06, 23.72], [-2.22, 8.07, 23.94], [-4.2, 4.5, 24.08], [-0.71, 6.85, 24.08], [-2.69, 5.28, 24.27], [0.38, 9.41, 24.92], [-3.02, 11.37, 24.63], [1.1, 7.49, 24.49], [-5.33, 5.5, 24.89], [-3.17, 11.12, 26.25], [2.27, 5.85, 46.47], [-4.18, 4.34, 47.22], [0.23, 9.57, 44.89], [-2.06, 1.62, 44.82], [2.29, 6.32, 42.61], [-4.16, 4.53, 42.61], [0.22, 9.52, 40.38], [-2.06, 1.59, 40.38], [2.29, 6.32, 38.14], [-4.16, 4.53, 38.14], [0.22, 9.52, 35.91], [-2.06, 1.59, 35.91], [2.29, 6.32, 33.68], [-4.16, 4.53, 33.68], [0.18, 9.54, 31.37], [-2.1, 1.6, 31.44], [2.25, 6.27, 29.21], [-4.21, 4.44, 29.04], [0.22, 9.15, 26.95], [2.48, 7.75, 26.86], [-2.03, 5.85, 46.47], [-4.05, 10.75, 47.22], [-4.07, 9.57, 44.89], [-1.93, 8.03, 44.82], [-2.01, 6.32, 42.61], [-4.04, 10.95, 42.61], [-4.08, 9.52, 40.38], [-1.94, 8.01, 40.38], [-2.01, 6.32, 38.14], [-4.04, 10.95, 38.14], [-4.08, 9.52, 35.91], [-1.94, 8.01, 35.91], [-2.01, 6.32, 33.68], [-4.04, 10.95, 33.68], [-4.05, 9.44, 31.55], [-1.93, 7.94, 31.4], [-2.09, 6.26, 29.08], [-3.95, 11.14, 29.58], [-3.85, 9.71, 27.46], [-2.1, 7.93, 26.85], [-6.33, 5.85, 46.47], [0.12, 4.34, 47.22], [0.1, 3.15, 44.89], [-6.23, 8.03, 44.82], [-6.31, 6.32, 42.61], [0.13, 4.53, 42.61], [0.09, 3.1, 40.38], [-6.23, 8.01, 40.38], [-6.31, 6.32, 38.14], [0.13, 4.53, 38.14], [0.09, 3.1, 35.91], [-6.23, 8.01, 35.91], [-6.31, 6.32, 33.68], [0.13, 4.53, 33.68], [0.11, 3.02, 31.52], [-6.2, 7.97, 31.43], [-6.19, 6.42, 29.01], [0.09, 4.55, 29.41], [-0.05, 3.14, 27.21], [-6.12, 8.4, 27.03]], "relaxed_positions_A": [[3.03, 5.71, 6.54], [0.9, 4.73, 7.93], [1.15, 2.75, 8.35], [2.86, 5.23, 8.02], [-6.79, 7.35, 7.99], [-1.8, 5.16, 8.58], [-5.51, 9.8, 8.3], [-0.27, 5.83, 8.69], [-4.27, 8.54, 8.9], [-4.04, 6.63, 9.05], [-0.4, 2.64, 9.51], [0.05, 5.94, 10.39], [-4.5, 8.53, 10.96], [-4.51, 6.42, 11.07], [-0.27, 2.53, 11.25], [3.25, 4.93, 11.45], [1.44, 2.94, 11.43], [-2.33, 7.39, 11.82], [-5.39, 9.72, 11.9], [-1.15, 5.78, 11.96], [-0.96, 3.75, 12.29], [-5.63, 6.46, 12.75], [-5.25, 9.47, 13.57], [-1.35, 5.76, 14.04], [-3.22, 10.13, 14.35], [0.94, 6.2, 14.43], [-0.0, 2.15, 14.6], [-3.83, 6.57, 14.75], [0.82, 4.57, 14.9], [-0.13, 0.52, 15.07], [2.02, 3.01, 15.15], [-6.3, 7.38, 15.46], [-4.43, 10.08, 15.93], [-0.0, 0.26, 16.75], [1.87, 2.96, 17.22], [-6.45, 7.33, 17.53], [-4.3, 9.82, 17.61], [1.2, 5.77, 17.78], [-0.6, 3.77, 17.93], [-4.43, 8.19, 18.08], [1.08, 4.14, 18.25], [-3.22, 6.63, 18.33], [-5.09, 11.0, 18.64], [-7.65, 7.28, 19.11], [1.2, 3.89, 19.93], [-3.38, 6.6, 20.42], [3.16, 4.61, 20.69], [-7.45, 6.94, 20.77], [-4.44, 9.27, 21.01], [-5.79, 7.04, 21.24], [-1.23, 5.46, 21.23], [-4.17, 7.75, 21.55], [-0.07, 3.85, 21.43], [0.24, 1.77, 21.66], [1.8, 4.76, 22.16], [-4.11, 7.64, 23.3], [-0.58, 3.78, 23.45], [-0.07, 1.78, 23.65], [2.12, 4.33, 23.76], [-7.48, 6.62, 24.12], [-4.69, 10.98, 24.08], [1.78, 2.67, 23.96], [-0.87, 5.1, 24.51], [-5.64, 7.48, 24.6], [1.17, 5.36, 24.75], [-0.87, 4.57, 26.07], [-3.42, 5.71, 6.54], [-5.55, 4.73, 7.93], [-0.87, 9.17, 8.35], [-3.59, 5.23, 8.02], [-0.34, 7.35, 7.99], [-3.82, 11.57, 8.58], [-3.49, 3.38, 8.3], [-6.72, 5.83, 8.69], [-2.25, 2.13, 8.9], [2.41, 6.63, 9.05], [-2.42, 9.06, 9.51], [-6.4, 5.94, 10.39], [-2.48, 2.12, 10.96], [1.94, 6.42, 11.07], [-2.29, 8.94, 11.25], [-3.2, 4.93, 11.45], [-0.58, 9.36, 11.43], [-0.31, 0.97, 11.82], [-3.37, 3.3, 11.9], [-7.6, 5.78, 11.96], [-2.98, 10.16, 12.29], [0.82, 6.46, 12.75], [-3.22, 3.06, 13.57], [-3.38, 12.17, 14.04], [-1.2, 3.71, 14.35], [-5.5, 6.2, 14.43], [-2.02, 8.56, 14.6], [2.62, 6.57, 14.75], [-5.63, 4.57, 14.9], [-2.15, 6.93, 15.07], [0.0, 9.42, 15.15], [0.15, 7.38, 15.46], [-2.4, 3.66, 15.93], [-2.02, 6.68, 16.75], [-0.15, 9.38, 17.22], [0.0, 7.33, 17.53], [-2.28, 3.41, 17.61], [-5.25, 5.77, 17.78], [-2.62, 10.19, 17.93], [2.02, 8.19, 18.08], [-5.37, 4.14, 18.25], [3.22, 6.63, 18.33], [-3.07, 4.58, 18.64], [-1.2, 7.28, 19.11], [-0.82, 10.3, 19.93], [2.88, 6.65, 20.36], [-3.3, 4.55, 20.71], [-1.2, 7.08, 20.79], [-2.03, 2.99, 20.9], [0.44, 7.59, 21.25], [-3.35, 11.7, 21.19], [2.15, 7.81, 21.4], [-1.91, 10.32, 21.66], [-2.12, 8.27, 21.76], [-4.42, 4.37, 22.36], [2.48, 7.63, 23.11], [-2.27, 10.04, 23.7], [-2.22, 8.06, 24.0], [-4.18, 4.51, 24.07], [-0.68, 6.85, 24.03], [-2.68, 5.31, 24.25], [0.39, 9.42, 24.89], [-3.0, 11.37, 24.6], [1.11, 7.48, 24.52], [-5.34, 5.49, 24.86], [-3.18, 11.14, 26.22], [2.27, 5.87, 46.48], [-4.18, 4.36, 47.23], [0.23, 9.59, 44.9], [-2.06, 1.64, 44.82], [2.29, 6.34, 42.61], [-4.16, 4.56, 42.61], [0.22, 9.54, 40.38], [-2.06, 1.61, 40.38], [2.29, 6.34, 38.15], [-4.16, 4.56, 38.15], [0.22, 9.54, 35.92], [-2.06, 1.61, 35.92], [2.29, 6.34, 33.69], [-4.16, 4.56, 33.69], [0.19, 9.57, 31.4], [-2.1, 1.62, 31.43], [2.27, 6.3, 29.21], [-4.2, 4.46, 29.03], [0.25, 9.16, 26.97], [2.52, 7.76, 26.83], [-2.03, 5.87, 46.48], [-4.05, 10.77, 47.23], [-4.07, 9.59, 44.9], [-1.93, 8.06, 44.82], [-2.01, 6.34, 42.61], [-4.04, 10.97, 42.61], [-4.08, 9.54, 40.38], [-1.94, 8.03, 40.38], [-2.01, 6.34, 38.15], [-4.04, 10.97, 38.15], [-4.08, 9.54, 35.92], [-1.94, 8.03, 35.92], [-2.01, 6.34, 33.69], [-4.04, 10.97, 33.69], [-4.04, 9.47, 31.56], [-1.92, 7.96, 31.39], [-2.09, 6.28, 29.1], [-3.93, 11.18, 29.58], [-3.82, 9.73, 27.48], [-2.07, 7.94, 26.84], [-6.33, 5.87, 46.48], [0.12, 4.36, 47.23], [0.1, 3.17, 44.9], [-6.23, 8.06, 44.82], [-6.31, 6.34, 42.61], [0.14, 4.56, 42.61], [0.09, 3.12, 40.38], [-6.23, 8.03, 40.38], [-6.31, 6.34, 38.15], [0.14, 4.56, 38.15], [0.09, 3.12, 35.92], [-6.23, 8.03, 35.92], [-6.31, 6.34, 33.69], [0.14, 4.56, 33.69], [0.12, 3.05, 31.54], [-6.19, 7.99, 31.42], [-6.18, 6.46, 29.01], [0.1, 4.58, 29.4], [-0.04, 3.18, 27.21], [-6.1, 8.44, 27.02]], "largest_force_eV_per_A": 0.056}, "run_times": ["structure search with the learned potential PET-MAD and D3 (192 atoms): 467 s on 16 vCPUs (Intel Xeon).", "r²SCAN+rVV10 potentials and edges of a bulk crystal in our DFT code, 2 runs (4 to 11 atoms): 5 to 6 s each on 16 vCPUs (AMD EPYC).", "HSE06 band edges of a bulk crystal in our DFT code, 2 runs (4 to 11 atoms): 8 s each on 16 vCPUs (AMD EPYC).", "r²SCAN+rVV10 relaxation of a slab in our DFT code, 5 runs (60 to 192 atoms): 43 to 829 s each on 16 vCPUs (Intel Xeon).", "r²SCAN+rVV10 single point of a slab in our DFT code, 5 runs (60 to 192 atoms): 71 to 585 s each on 16 vCPUs (Intel Xeon)."]}